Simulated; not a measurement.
{"formula": "Ta2Ni9Ag", "space_group": "P4/mmm", "property": "orbital make-up of the electronic states", "method": {"name": "r²SCAN, with Löwdin's projections of the states", "program": "our DFT code", "known_error": "In our tests on 61 crystals, our DFT code and VASP agreed within 0.05 eV on a centre and 1 point on a share nine times in ten, but another choice of orbitals often changes a share by 10 to 60% of itself, and typically moves a centre by 0.1 eV, or by 0.3 for an early metal's d and 0.7 for a metal's p."}, "notes": ["Our DFT code projects the states on free atoms' orbitals, made orthogonal by Löwdin's method, and our own script averages over energy, so counts and shares are approximate.", "A shell's centre is the mean energy of the middle 80% of its filled states, over all its element's atoms, and its marks are the means around their 10% and 90% points. Its count includes its share of the bonds, so a formally empty shell has one too.", "Energies are from the Fermi level, and states are counted down to −12 eV, or −17 for Ta 5d. A shell may have gaps between its marks, so its centre is a mean and needn't be a level. Weight in a distant band can pull a mark far out, and the centre too.", "Densities of states are of both spins, and are converged to about 5%, except beside narrow peaks and in dips. Those at the Fermi level are averaged over about 0.1 eV, so beside a steep edge they take in its tail.", "The rest of the states lies in shells that aren't named, such as most elements' outer s, or in no orbital, as between the atoms. Most metals' empty p shells aren't projected on, so their neighbours' counts and shares take in part of that weight.", "These states are calculated without spin–orbit coupling, which would split Ta 5d."], "caution": "The crystal's structure or ground state is in some doubt; see the notes after the results.", "structure": {"cell": {"a": 3.635, "c": 10.922}, "sites": [["Ta", "2g", 0, 0, 0.3284], ["Ni", "1c", 0.5, 0.5, 0], ["Ni", "2e", 0, 0.5, 0.5], ["Ni", "2h", 0.5, 0.5, 0.3376], ["Ni", "4i", 0, 0.5, 0.1729], ["Ag", "1a", 0, 0, 0]], "relaxed_in": "r²SCAN", "starting_structure": "a guess, made by putting other elements into a known structure and scaling its cell"}, "values": {"filled_shells": {"Ta 5d": {"electrons_per_atom": 4.1, "centre_eV": -3.66, "lower_mark_eV": -5.5, "upper_mark_eV": -1.4}, "Ni 3d": {"electrons_per_atom": 8.8, "centre_eV": -2.1, "lower_mark_eV": -4.0, "upper_mark_eV": -0.7}, "Ag 4d": {"electrons_per_atom": 9.8, "centre_eV": -5.11, "lower_mark_eV": -6.0, "upper_mark_eV": -2.4}}, "states_at_the_fermi_level_per_eV_per_atom": 0.26, "mean_states_per_eV_per_atom_in_ranges_from_the_fermi_level": {"−1.5 to 0 eV": 1.57, "−0.3 to 0 eV": 0.67, "0 to 0.3 eV": 0.2, "0 to 1.5 eV": 0.73}, "shares_at_the_fermi_level_percent": {"Ni 3d": 65, "Ta 5d": 11, "Ag 4d": 4, "the rest": 19}, "states_at_the_fermi_level_per_eV_per_atom_of_its_element": {"Ta 5d": 0.17, "Ni 3d": 0.22, "Ag 4d": 0.13}}, "ground_state": {"method": "r²SCAN", "program": "our DFT code", "energy_above_hull_meV_per_atom": 71, "magnetic_order": "antiferromagnetic", "kind_of_order_is_decided_in_this_method": false}, "notes_on_the_results": {"notes": ["Within 1.5 eV of the Fermi level the density of states, per eV and atom and averaged over about 0.1 eV, is highest (2.40) at the lower end of that range. Within 1.5 eV of the Fermi level it is lowest (0.12) at +0.35 eV.", "The remaining notes are on the crystal's structure and ground state.", "The magnetic order is undecided, since the lowest states are too close to rank with confidence. Only some starts reach its moments, and DFT often gives such a metal moments that the real one lacks, so this one's may not be real."]}, "run_times": {"this_property": ["Our DFT code, r²SCAN single point with density of states (24 atoms, 7×7×7 k-mesh, 13×13×13 k-mesh for the density of states, spin-polarised): 2.2 min on 16 vCPUs (AMD EPYC)."]}}